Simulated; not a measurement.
{"formula": "HfZnGa", "space_group": "Imma", "property": "plasma frequency and Fermi velocity", "method": {"name": "r²SCAN", "program": "The DFT code and BoltzTraP2 26.3.1", "known_error": "In our tests on 28 metals, its plasma frequencies missed the measured ones by 13% in the median and were mostly too high, most of all in the magnets Fe and FeSn, at 1.7 and 2.6 times the measured."}, "notes": ["BoltzTraP2 interpolated the bands from 775 irreducible k-points. The sums over the Fermi surface are at 300 K, without spin–orbit coupling, averaged over magnetic domains. The plasma frequency is Drude's, unscreened. All electrons are taken to have one mean free path λ, which isn't calculated. Correlations that make electrons heavier are left out.", "These are the figures of the magnetic order that is given, and can change much with that order."], "caution": "The crystal's structure or ground state is in some doubt; see the notes after the results.", "values": {"plasma_frequency_eV": 3.11, "rms_fermi_velocity_1e5_m_per_s": 3.53, "resistivity_times_mean_free_path_1e-16_ohm_m2": 19.7, "lowest_plasma_frequency_eV": 3.07, "highest_plasma_frequency_eV": 3.16, "resistivity_times_mean_free_path_along_best_axis_1e-16_ohm_m2": 18.6, "resistivity_times_mean_free_path_along_worst_axis_1e-16_ohm_m2": 21.1}, "structure": {"cell": {"a": 5.102, "b": 5.239, "c": 7.303}, "sites": [["Hf", "4e", 0, 0.25, 0.6252], ["Zn", "4c", 0.25, 0.25, 0.25], ["Ga", "4a", 0, 0, 0]], "relaxed_in": "r²SCAN", "starting_structure": "a guess, made by putting other elements into another crystal's structure, and relaxing or resizing it with learned potentials"}, "ground_state": {"method": "r²SCAN", "program": "dft", "energy_above_hull_meV_per_atom": 50, "magnetic_order": "antiferromagnetic", "kind_of_order_is_decided_in_this_method": false}, "notes_on_the_results": {"notes": ["The plasma frequency is 3.16 eV along a, 3.10 along c and 3.07 along b, with a root mean square of 3.11. On their own k-mesh, these sums have 0.48 states per eV and atom at the Fermi level.", "The resistivity times λ is 18.6 × 10⁻¹⁶ Ω m² along a, 19.6 along c and 21.1 along b, with a harmonic mean of 19.7.", "The remaining notes are on the crystal's structure and ground state.", "The magnetic order is undecided, since the lowest states are too close to rank with confidence. Only some starts reach its moments, and DFT often gives such a metal moments that the real one lacks, so this one's may not be real."]}, "run_times": {"this_property": ["r²SCAN single point with band energies, 5 runs (12 atoms, 500 k-points, spin-polarised): from 49 s (bands at 115 k-points) to 2.0 min (bands at 775 k-points) on 16 vCPUs (Intel Xeon), summing to 6.8 min.", "BoltzTraP2, band interpolation and Boltzmann transport, 3 runs (12 atoms, 12 bands): from 3 s (115 irreducible k-points) to 6 s (775 irreducible k-points) on 4 vCPUs (AMD EPYC), summing to 14 s.", "Together these used 1.8 vCPU-hours."]}}